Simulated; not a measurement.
{"material": "amorphous Si₆₃Y₂₄La₁₃ oxynitride with 38% N", "family": "silicate, aluminate and oxynitride glasses", "design": {"Al": 0, "Mg": 0, "Sr": 0, "La": 13, "Y": 24, "Sc": 0, "Ta": 0, "Ti": 0, "nitrogen": 38}, "nominal_atomic_percent": {"Si": 24.95, "Y": 9.5, "La": 5.15, "O": 37.45, "N": 22.95}, "method": "One small cell of this glass, which a learned potential quenched from the melt. r²SCAN in the DFT code relaxed the atoms without spin, in a cell whose volume the potential had set, and HSE06 was run on the result. A gap lies between a cell's highest filled and lowest empty levels at Γ, so tail and defect states count. The formation energy is from the elements' crystals and O₂ and N₂ molecules, with no correction. The quench is many orders of magnitude faster than any real melt's, and the glass has no hydrogen or pores, so a deposited film may be denser or lighter. This composition may crystallise, unmix or lose nitrogen when it is really melted.", "check_against_measurements": "None of these values has been checked against measurements.", "atoms_in_the_cell": {"La": 4, "N": 19, "O": 30, "Si": 21, "Y": 7}, "shows_crystalline_order": false, "formation_energy_ev_per_atom": -2.467, "r2scan_gap_ev": 3.424, "hse06_gap_ev": 4.594, "relaxation": {"converged": true, "steps": 7, "energy_change_ev": -0.103, "largest_force_left_ev_per_angstrom": 0.041}, "structure_from_the_learned_potential": {"cubic_cell_side_angstrom": 10.238, "positions_angstrom": {"La": [[6.491, 6.526, 2.366], [2.907, 1.439, 3.587], [4.734, 7.778, 8.786], [6.38, 10.103, 5.907]], "N": [[5.727, 9.935, 10.143], [5.21, 1.688, 1.659], [0.011, 10.071, 1.465], [2.182, 2.109, 9.703], [10.147, 7.242, 6.895], [0.569, 7.576, 2.479], [2.374, 4.928, 0.309], [4.976, 4.565, 1.745], [5.742, 5.694, 4.639], [5.036, 5.69, 7.369], [9.253, 5.603, 2.081], [4.147, 7.109, 0.891], [9.39, 3.071, 3.151], [6.163, 3.368, 6.324], [6.579, 3.191, 3.646], [0.086, 6.644, 9.907], [2.677, 9.501, 2.016], [7.49, 3.633, 1.066], [0.97, 5.233, 4.255]], "O": [[2.497, 8.375, 6.401], [3.883, 3.056, 7.732], [10.006, 1.725, 7.687], [7.172, 8.603, 8.359], [5.481, 7.979, 6.188], [8.444, 0.074, 9.937], [8.937, 6.884, 4.32], [7.639, 6.583, 6.499], [3.617, 7.205, 3.409], [8.218, 4.522, 8.736], [6.917, 1.011, 8.018], [2.113, 0.783, 6.462], [7.452, 0.047, 2.12], [8.446, 8.027, 1.111], [1.045, 4.679, 8.202], [5.293, 9.028, 2.411], [0.034, 3.395, 0.601], [8.216, 1.473, 5.201], [5.841, 3.619, 9.108], [0.872, 9.343, 8.234], [6.77, 6.074, 10.106], [2.15, 2.93, 2.138], [8.527, 9.065, 5.678], [2.243, 6.989, 8.5], [4.154, 10.238, 5.144], [0.973, 9.981, 4.005], [1.033, 2.622, 5.149], [8.931, 3.875, 5.38], [4.167, 10.0, 7.805], [3.948, 3.736, 4.656]], "Si": [[3.779, 8.264, 2.175], [3.784, 5.485, 1.082], [5.576, 3.976, 4.835], [8.901, 7.49, 5.828], [8.677, 9.69, 1.24], [7.043, 4.479, 9.872], [8.121, 2.811, 4.268], [9.13, 3.899, 1.679], [1.282, 7.966, 7.517], [10.194, 6.294, 3.447], [7.043, 10.035, 9.103], [5.186, 4.006, 7.557], [1.079, 9.264, 2.521], [5.987, 3.179, 1.994], [1.41, 5.765, 9.316], [3.241, 9.884, 6.454], [0.147, 3.764, 4.441], [5.872, 0.117, 1.552], [9.818, 6.997, 1.185], [1.733, 3.271, 0.628], [5.997, 6.445, 6.137]], "Y": [[1.749, 2.855, 7.387], [3.206, 5.852, 4.908], [8.494, 6.776, 8.626], [8.156, 2.85, 7.325], [0.462, 0.669, 9.6], [10.218, 0.372, 5.821], [4.381, 1.563, 9.432]]}}, "structure_relaxed_by_dft": {"cubic_cell_side_angstrom": 10.238, "positions_angstrom": {"La": [[6.449, 6.522, 2.377], [2.886, 1.473, 3.616], [4.726, 7.789, 8.779], [6.384, 10.101, 5.931]], "N": [[5.711, 9.936, 10.143], [5.206, 1.677, 1.664], [0.002, 10.063, 1.466], [2.157, 2.097, 9.703], [10.172, 7.238, 6.885], [0.58, 7.575, 2.476], [2.387, 4.912, 0.258], [4.978, 4.552, 1.734], [5.737, 5.684, 4.656], [5.053, 5.703, 7.39], [9.282, 5.598, 2.073], [4.165, 7.085, 0.917], [9.377, 3.09, 3.162], [6.165, 3.378, 6.345], [6.559, 3.182, 3.664], [0.105, 6.638, 9.893], [2.678, 9.515, 1.984], [7.482, 3.641, 1.09], [0.966, 5.238, 4.27]], "O": [[2.51, 8.378, 6.385], [3.889, 3.08, 7.773], [9.994, 1.715, 7.69], [7.132, 8.61, 8.336], [5.474, 7.974, 6.163], [8.428, 0.056, 9.935], [8.943, 6.893, 4.321], [7.653, 6.589, 6.512], [3.593, 7.25, 3.427], [8.253, 4.521, 8.775], [6.923, 1.005, 8.023], [2.118, 0.783, 6.423], [7.439, 0.016, 2.108], [8.467, 8.004, 1.064], [1.077, 4.698, 8.144], [5.274, 9.022, 2.412], [0.026, 3.416, 0.586], [8.202, 1.472, 5.202], [5.868, 3.613, 9.118], [0.904, 9.339, 8.23], [6.761, 6.066, 10.104], [2.138, 2.945, 2.126], [8.532, 9.057, 5.685], [2.264, 6.996, 8.488], [4.187, 10.236, 5.144], [0.989, 9.982, 3.99], [1.0, 2.615, 5.153], [8.913, 3.874, 5.397], [4.16, 10.008, 7.795], [3.94, 3.734, 4.687]], "Si": [[3.76, 8.267, 2.162], [3.778, 5.457, 1.049], [5.565, 3.967, 4.863], [8.913, 7.484, 5.832], [8.675, 9.668, 1.23], [7.06, 4.481, 9.883], [8.11, 2.824, 4.285], [9.131, 3.901, 1.685], [1.303, 7.971, 7.499], [10.194, 6.294, 3.438], [7.031, 10.032, 9.104], [5.195, 4.016, 7.581], [1.085, 9.268, 2.506], [5.985, 3.159, 2.009], [1.419, 5.769, 9.281], [3.253, 9.891, 6.43], [0.137, 3.782, 4.459], [5.864, 0.101, 1.549], [9.841, 6.989, 1.179], [1.715, 3.266, 0.619], [6.006, 6.45, 6.146]], "Y": [[1.751, 2.835, 7.399], [3.214, 5.885, 4.904], [8.497, 6.79, 8.643], [8.152, 2.845, 7.358], [0.462, 0.647, 9.602], [10.213, 0.392, 5.798], [4.357, 1.58, 9.454]]}}, "run_times": ["a learned potential's quench at 7 K/ps in LAMMPS, 4 melts to a run, 4 runs (399 atoms): 3,018 to 4,270 s each on 4 vCPUs (AMD EPYC).", "a learned potential's quench of 6 small cells in LAMMPS (78 atoms): 240 s on 4 vCPUs (AMD EPYC).", "r²SCAN relaxation, 6 runs (78 to 81 atoms): 42 to 79 s each on 16 vCPUs (Intel Xeon).", "r²SCAN single point, 6 runs (78 to 81 atoms): 8 to 19 s each on 16 vCPUs (Intel Xeon).", "HSE06 single point, 6 runs (78 to 81 atoms): 20 to 37 s each on 16 vCPUs (Intel Xeon)."]}